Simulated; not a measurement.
{"series": "Pairs of a vacancy of N with a defect on a site of N in wurtzite GaN, at the charge -1", "what_changes": "the partner", "about": "These values are gathered from the members' own records, and the series may have further members that aren't given here. A pair of members is compared in the methods that have both. The methods disagree on it if two put it in opposite orders, each by more than any stated margin, and it's otherwise too close to tell if one is within that margin. Signs are counted likewise. A percentage is null where the mean size is within the margin. Agreement between methods doesn't show that they're right.", "quantities": [{"quantity": "the relaxation volume with the Fermi level tied to the valence band's edge, in Å³", "methods_and_checks": ["Plane-wave PAW DFT, from supercells' stresses, with each method on its own lattice. Against measurements, and as a share of their mean size, HSE06 missed the volumes of 12 dopants in Si, Ge, GaAs and diamond by 20% on average, the pressure shifts of 16 levels in Si, Ge, GaAs and InP by 19%, and the traceless dipoles of 6 defects in Si and diamond by 26%, with every clear sign right. Most of those levels' shifts are largely the band's own. No other host was checked, and so no oxide or nitride."], "members": [{"member": "As on a site of N", "HSE06": 15.6, "DD-r²SCAN": 15.1, "r²SCAN": 15.2}, {"member": "P on a site of N", "HSE06": 12.8, "DD-r²SCAN": 12.4, "r²SCAN": 12.4}], "agreement": {"margin": 0.7, "all methods": {"on_each_member's_sign": {"agree": 2, "disagree": 0}, "on_each_pair's_order": {"agree": 1, "disagree": 0}}, "DD-r²SCAN against HSE06": {"on_each_member's_sign": {"agree": 2, "disagree": 0}, "on_each_pair's_order": {"agree": 1, "disagree": 0}, "mean_difference": -0.45, "mean_absolute_difference_as_percent_of_the_mean_size": 3.2, "mean_absolute_difference_in_changes_between_members_as_percent_of_their_mean_size": 3.6}, "r²SCAN against HSE06": {"on_each_member's_sign": {"agree": 2, "disagree": 0}, "on_each_pair's_order": {"agree": 1, "disagree": 0}, "mean_difference": -0.4, "mean_absolute_difference_as_percent_of_the_mean_size": 2.8, "mean_absolute_difference_in_changes_between_members_as_percent_of_their_mean_size": 0.0}}}]}